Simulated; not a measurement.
{"formula": "SrMgGe2O6", "space_group": "C2/c", "property": "dielectric response", "method": {"name": "r²SCAN perturbation theory, at 0 K", "program": "dft", "known_error": "In our tests against measurements, in r²SCAN, electronic permittivities of main-group and closed-shell compounds were typically 4% too high (65 crystals), and static ones under 20 were 4% off (85, mostly measured at room temperature)."}, "notes": ["The indices and the reflectance, at normal incidence, hold well below the gap and above the vibrations, and the polarisability is by Clausius and Mossotti's relation. A single permittivity is a mean over directions, and the single index and the reflectance follow from the mean electronic permittivity. The principal indices are listed lowest first, and the birefringence is their spread.", "Tensors have x along a and y in the plane of a and b, and a Born tensor is that of the atom at its site's listed position, with a row for each direction of the field. An element's sites are numbered in the structure's order.", "The listed frequencies are harmonic, at Γ and transverse, with each degenerate set given once. Stability away from Γ wasn't calculated.", "The remaining notes are on the crystal's structure and ground state.", "The gap in r²SCAN is typically 20 to 30% too narrow, by our tests."], "values": {"static_permittivity": 9.38, "electronic_permittivity": 3.17, "ionic_permittivity": 6.21, "refractive_index": 1.78, "principal_refractive_indices": [1.766, 1.777, 1.797], "birefringence": 0.031, "reflectance_below_the_gap": 0.079, "electronic_polarisability_Å3_per_formula_unit": 12.5, "static_permittivity_tensor": [[10.7, 0, -0.65], [0, 7.94, 0], [-0.65, 0, 9.48]], "electronic_permittivity_tensor": [[3.13, 0, 0.04], [0, 3.16, 0], [0.04, 0, 3.22]], "born_charges_e": [{"site": "Sr", "mean": 2.49, "tensor": [[2.51, 0, 0.11], [0, 2.44, 0], [0.09, 0, 2.53]]}, {"site": "Mg", "mean": 2.25, "tensor": [[2.37, 0, 0.14], [0, 2.32, 0], [0.13, 0, 2.06]]}, {"site": "Ge", "mean": 3.22, "tensor": [[2.92, -0.17, -0.11], [0.27, 3.19, 0.09], [-0.09, 0.11, 3.56]]}, {"site": "O1", "mean": -1.82, "tensor": [[-2.16, 0.06, -0.15], [-0.1, -1.7, -0.08], [-0.17, -0.01, -1.61]]}, {"site": "O2", "mean": -1.8, "tensor": [[-1.62, 0.33, -0.18], [0.32, -2.01, 0.07], [-0.17, -0.02, -1.79]]}, {"site": "O3", "mean": -1.97, "tensor": [[-1.58, -0.2, 0.31], [-0.18, -1.85, 0.57], [0.33, 0.67, -2.46]]}], "infrared_active_frequencies_cm-1": [96, 161, 163, 178, 190, 215, 238, 241, 263, 265, 291, 310, 314, 341, 374, 379, 405, 414, 436, 476, 503, 704, 758, 777, 817, 825, 841], "permittivity_that_each_adds": [1.34, 0.01, 0.14, 0.15, 0.34, 0.42, 0.22, 0.0, 0.12, 0.11, 0.07, 0.14, 0.82, 0.29, 0.67, 0.35, 0.11, 0.21, 0.04, 0.0, 0.09, 0.21, 0.09, 0.19, 0.07, 0.01, 0.0], "other_optical_frequencies_cm-1": [76, 106, 124, 127, 136, 177, 183, 203, 238, 243, 266, 275, 282, 295, 312, 333, 338, 393, 399, 408, 418, 456, 496, 537, 706, 756, 807, 818, 840, 842], "highest_polar_longitudinal_frequency_cm-1": 871}, "structure": {"cell": {"a": 10.225, "b": 9.265, "c": 5.49, "beta": 105.64}, "sites": [["Sr", "4e", 0, 0.1931, 0.25], ["Mg", "4e", 0, 0.5889, 0.25], ["Ge", "8f", 0.2191, 0.0969, 0.7906], ["O", "8f", 0.1065, 0.4176, 0.1294], ["O", "8f", 0.1426, 0.2599, 0.694], ["O", "8f", 0.1451, 0.0194, 0.0213]], "relaxed_in": "r²SCAN", "starting_structure": "a guess, made by putting other elements into another crystal's structure, and relaxing or resizing it with learned potentials"}, "ground_state": {"method": "r²SCAN", "program": "dft", "energy_above_hull_meV_per_atom": 0, "magnetic_order": "none"}, "notes_on_the_results": {"notes": ["Of the 6.21 that the ions add to the mean permittivity, 1.34 comes from the vibration at 96 cm⁻¹ (kinetic energy 54% Sr, 31% O and 10% Ge), 0.82 from that at 314 cm⁻¹ (85% O) and 0.67 from that at 374 cm⁻¹ (77% O and 16% Ge). The polar vibrations' mean frequency, weighted by what each adds and taken over inverse squares, is 174 cm⁻¹.", "The lowest optical vibration's kinetic energy is 60% Sr and 30% Ge, and the highest one's 89% O and 11% Ge.", "The structure's symmetry forbids piezoelectricity."]}, "run_times": {"this_property": ["r²SCAN DFPT Γ-point phonons, permittivity and Born charges with their ground state (20 atoms, 40 k-points, further k-points of its own for the field's response): 50 s on 16 vCPUs (AMD EPYC)."]}}